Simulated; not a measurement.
{"title": "Diffusion of F through CoSi₂, as an interstitial", "series": ["F in silicides, between the sites", "Light impurities in CoSi₂, between the sites"], "method": "Plane-wave PAW DFT in VASP 6.6.1, in a neutral periodic cell of the ideal crystal, of fixed size, with no spin–orbit coupling. The supercells have no spin, though PBEsol tested the guest's main structures for a moment. The learned potentials PET-MAD-S 1.6 and PET-OMAD-S 1.0 proposed structures and shaped the optimiser's steps, and give none of the values. r²SCAN relaxed them with quicker settings: a coarse 2×2×2 k-mesh, a smearing of 0.2 eV, a cutoff of 400 eV, and softer PAW datasets, some with fewer semicore shells. Those also gave the guest's force constants, by central differences with the host held still. Its final energies are single points at 500 eV, with the recommended or harder datasets, on a 4×4×4 mesh in the coarse mesh's density (Harris's energy), extrapolated from a smearing of 0.1 eV to none. For those each structure was given any symmetry that it had within 0.1 Å, and stretched to those datasets' lattice, which was relaxed at 800 eV. r²SCAN+rVV10, PBEsol and RPBE gave single points at those structures on the coarse mesh, stretched to each one's own lattice (for r²SCAN+rVV10 only to first order, by the pressure), and take r²SCAN's correction for the mesh and its force constants. Each relaxed its own gases and elements.", "search": "Between them the potentials found 18 forms and tried 125 paths. r²SCAN's runs on those that could matter numbered 29 for single points, 2 for relaxations and 3 for searches for saddles. Each new saddle that converged was followed down to its ends. Twenty random cases were searched again, harder and from another seed but with the same potentials. They gave no path that was over 0.02 eV (1%) lower. The guest may push out a host atom that stays near, but the crystal has no other defect. In a real film, grain boundaries are often much faster than the lattice.", "definitions": "A migration barrier is the highest saddle of the lowest path found on which the guest can travel without end in those directions, over its lowest form. Directions are on the conventional cell's three axes. The diffusivity is a lone interstitial's, from harmonic transition-state theory for each hop found, summed over the crystal's network of them. It counts only the guest's own vibrations, and leaves out the host's, tunnelling, recrossing, expansion, melting and changes of phase. The theory fails where a barrier is under a few kT, and an error of 0.1 eV is 0.75 decades at 400 °C. The activation energy and D₀ are those of the tangent to ln D against 1/kT. The permeability is the interstitials' steady flux times a film's thickness, with 1 bar of each named gas on one side and no guest on the other. It assumes a dilute solution, surfaces in equilibrium with the gases, and that no compound of the guest forms, so under a reactive gas it's only a coefficient, to be scaled down to the guest's real activity. A relaxation volume is the defect's swelling of the crystal at a fixed shape: the rise in the cell's pressure times its volume, over the bulk modulus for an even scaling of the perfect crystal. A free crystal's can differ much where the crystal is anisotropic or its atoms shift under pressure, and a small one even in sign. The strain energy is roughly what the even swelling would release, and hasn't been taken off.", "known_errors": "We found no sound measurement for this sort of guest and host, so these values are unchecked. In tests, a still finer mesh moved barriers by up to 0.04 eV (3%) in eight cases, harder datasets at 600 eV by up to 0.01 eV (1%) in six, and a self-consistent density by as much in five. The fine mesh's own correction can be 0.2 eV (about 10%), so the path that the coarse one chose may not be quite the lowest. The cell's size wasn't tested. Relaxation volumes come from the coarse mesh, and were up to 12% off for five interstitials, and probably about 20% for copper's vacancy, though one doubtful test gave 50%. A hop that seemed to lie well under the highest had only one single point, which can miss its top.", "host": {"name": "CoSi₂", "structure": "fluorite", "space_group": "Fm-3m (225)", "r²SCAN lattice constants, Å": [5.314, 5.314, 5.314], "r²SCAN bulk modulus, under a uniform stretch with no relaxation, GPa": 198, "supercell": "192 sites, about 15 Å or more from their images", "formation energy, eV per atom": {"r²SCAN": -0.42, "r²SCAN+rVV10": -0.43, "PBEsol": -0.58, "RPBE": -0.42}, "r²SCAN mean Bader charges, e": {"Co": -1.23, "Si": 0.62}}, "traps": "In r²SCAN, the Co vacancy binds this guest by 1.26 eV. In r²SCAN, the Si vacancy binds this guest by 1.14 eV. Such traps lower the effective diffusivity, but not the steady permeation by interstitials.", "values": {"migration barrier in all three dimensions, eV": {"static": {"r²SCAN": 1.63, "r²SCAN+rVV10": 1.63, "PBEsol": 1.42, "RPBE": 1.39}, "with zero-point energies": {"r²SCAN": 1.63, "r²SCAN+rVV10": 1.64, "PBEsol": 1.41, "RPBE": 1.39}}, "agreement": "r²SCAN, r²SCAN+rVV10, PBEsol and RPBE put the lowest static barrier from 1.39 to 1.63 eV, a spread of 15% of r²SCAN's value.", "diffusivity": {"log₁₀ D, with D in m²/s": {"100 °C": {"r²SCAN": -29.6, "r²SCAN+rVV10": -29.7, "PBEsol": -26.8, "RPBE": -26.3}, "400 °C": {"r²SCAN": -19.7, "r²SCAN+rVV10": -19.8, "PBEsol": -18.2, "RPBE": -17.9}, "800 °C": {"r²SCAN": -15.2, "r²SCAN+rVV10": -15.2, "PBEsol": -14.2, "RPBE": -14.0}}, "activation energy at 400 °C, eV": {"r²SCAN": 1.63, "r²SCAN+rVV10": 1.64, "PBEsol": 1.43, "RPBE": 1.39}, "log₁₀ D₀ at 400 °C, with D₀ in m²/s": {"r²SCAN": -7.5, "r²SCAN+rVV10": -7.5, "PBEsol": -7.4, "RPBE": -7.5}}, "log₁₀ of the permeability, in atoms m⁻¹ s⁻¹": {"under F₂": {"100 °C": {"r²SCAN": 5.8, "r²SCAN+rVV10": 6.7, "PBEsol": 6.8, "RPBE": 3.0}, "400 °C": {"r²SCAN": 11.5, "r²SCAN+rVV10": 12.0, "PBEsol": 12.1, "RPBE": 9.9}, "800 °C": {"r²SCAN": 14.2, "r²SCAN+rVV10": 14.5, "PBEsol": 14.6, "RPBE": 13.2}}, "under HF and H₂": {"100 °C": {"r²SCAN": -31.6, "r²SCAN+rVV10": -30.6, "PBEsol": -30.3, "RPBE": -32.7}, "400 °C": {"r²SCAN": -9.4, "r²SCAN+rVV10": -8.9, "PBEsol": -8.7, "RPBE": -10.0}, "800 °C": {"r²SCAN": 1.0, "r²SCAN+rVV10": 1.3, "PBEsol": 1.5, "RPBE": 0.6}}}}, "the lowest form, in r²SCAN": {"form": "The guest lies 0.92 Å from the nearest site, which is one of Co. Site with no atom of its own within 0.7 Å: Co (0.9 Å from the guest). An atom of Co (3.2 Å from the guest) lies off the sites, or shares one.", "guest's nearest atoms' distances, Å": {"Si": [1.87, 1.87]}, "guest's Bader charge, e": -0.98, "guest's Bader volume, Å³": 10.7, "quanta of the guest's vibrations, meV": [26, 26, 38], "relaxation volume, Å³": 10.8, "strain energy of the fixed cell, eV": 0.03, "atoms around the guest (x y z from it, Å)": "Si 0.82 -0.86 1.45; Si 0.82 -0.86 -1.45; Si 0.79 2.11 1.47; Si 0.79 2.11 -1.47; Si -2.14 -0.87 1.50; Si -2.14 -0.87 -1.50; Co 2.04 -2.09 0.00; Co -3.13 0.61 0.00; Si -2.04 2.06 1.43; Si -2.04 2.06 -1.43; Co 1.96 0.63 2.63; Co 1.96 0.63 -2.63; Co -0.67 -2.00 2.62; Co -0.67 -2.00 -2.62"}, "the highest saddle for travel in all three dimensions, in r²SCAN": {"on a hop in which": "the guest moves 1.51 Å", "form": "The guest lies 1.17 Å from the nearest site, which is one of Si.", "guest's nearest atoms' distances, Å": {"Si": [1.7], "Co": [1.91]}, "guest's Bader charge, e": -0.91, "guest's Bader volume, Å³": 8.8, "quanta of the guest's vibrations across the path, meV": [35, 70], "relaxation volume, Å³": 12.7, "strain energy of the fixed cell, eV": 0.04, "atoms around the guest (x y z from it, Å)": "Si -1.20 -0.12 -1.20; Co 0.65 1.68 0.65; Si 2.06 0.25 -0.91; Si -0.91 0.25 2.06; Co 0.53 -1.14 -2.25; Co -2.25 -1.14 0.53; Si 1.94 0.27 1.94; Si -0.84 -2.51 -0.84; Si -0.79 2.91 -0.79; Si -0.83 -2.41 1.84; Si 1.84 -2.41 -0.83; Co 3.17 -1.06 0.51; Co 0.51 -1.06 3.17; Co -2.13 1.57 -2.13"}, "path": {"about": "These hops can be repeated without end, with any steps between forms that differ by under 0.35 Å, which are taken to have no barrier and aren't listed. Energies here are r²SCAN's with the quicker settings, which can be 0.1 eV or more off, over form A, which is the lowest. A form with no energy wasn't fully relaxed in DFT, and its shape may be a learned potential's. A is in none of these hops, so the barrier includes their forms' height over it, and reaching them from A may cost more.", "forms": {"A": {"energy, eV": 0.0, "form": "The guest lies 0.92 Å from the nearest site, which is one of Co. Site with no atom of its own within 0.7 Å: Co (0.9 Å from the guest). An atom of Co (3.2 Å from the guest) lies off the sites, or shares one.", "guest's nearest atoms' distances, Å": {"Si": [1.87, 1.87]}}, "B": {"energy, eV": null, "form": "The guest lies 1.38 Å from the nearest site, which is one of Si.", "guest's nearest atoms' distances, Å": {"Si": [1.79, 1.79], "Co": [1.89]}}, "C": {"energy, eV": null, "form": "The guest lies 1.33 Å from the nearest site, which is one of Si.", "guest's nearest atoms' distances, Å": {"Si": [1.79, 1.8], "Co": [2.06, 2.07]}}}, "hops": [{"from": "B", "to": "C", "in which": "an atom of Si moves 0.84 Å", "top, eV": 1.32}, {"from": "C", "to": "B", "in which": "an atom of Si moves 0.84 Å", "top, eV": 1.32}, {"from": "B", "to": "B", "in which": "the guest moves 1.51 Å", "top, eV": 1.68}]}, "run_times": ["a perfect crystal, relaxed in r²SCAN in VASP, 4 runs (2 to 3 atoms): 62 to 189 s each on 32 vCPUs (AMD EPYC, Intel Xeon).", "a perfect crystal, relaxed in PBEsol in VASP, 3 runs (2 to 3 atoms): 34 to 140 s each on 32 vCPUs (AMD EPYC).", "a perfect crystal, relaxed in RPBE in VASP, 3 runs (2 to 3 atoms): 33 to 172 s each on 32 vCPUs (AMD EPYC, Intel Xeon).", "a perfect crystal, relaxed in r²SCAN+rVV10 in VASP, 3 runs (2 to 3 atoms): 77 to 237 s each on 32 vCPUs (AMD EPYC, Intel Xeon).", "a reference gas, relaxed in r²SCAN in VASP, with its vibrations, 3 runs (2 atoms): 197 to 355 s each on 16 vCPUs (AMD EPYC, Intel Xeon).", "a reference gas, relaxed in PBEsol in VASP, with its vibrations, 3 runs (2 atoms): 142 to 195 s each on 16 vCPUs (AMD EPYC, Intel Xeon).", "a reference gas, relaxed in RPBE in VASP, with its vibrations, 3 runs (2 atoms): 90 to 153 s each on 16 vCPUs (AMD EPYC).", "a reference gas, relaxed in r²SCAN+rVV10 in VASP, with its vibrations, 3 runs (2 atoms): 550 to 829 s each on 16 vCPUs (AMD EPYC).", "single points in r²SCAN and r²SCAN+rVV10 in VASP, with Bader charges by critic2, and r²SCAN's levels on the fine mesh, 5 runs (192 to 193 atoms): 6,969 to 14,965 s each on 32 vCPUs (AMD EPYC, Intel Xeon).", "a PBEsol single point in VASP, on the coarse mesh, 5 runs (192 to 193 atoms): 1,694 to 3,936 s each on 16 vCPUs (AMD EPYC, Intel Xeon).", "a RPBE single point in VASP, on the coarse mesh, 5 runs (192 to 193 atoms): 2,011 to 3,115 s each on 16 vCPUs (AMD EPYC, Intel Xeon).", "a search with a learned potential, with no result as it ran out of memory: 51 s on 8 vCPUs (AMD EPYC).", "a search for forms and paths with the learned potential PET-MAD-S 1.6, which only proposes structures (193 atoms): 9,845 s on 32 vCPUs (AMD EPYC).", "a search for forms and paths with the learned potential PET-OMAD-S 1.0, which only proposes structures (193 atoms): 2,141 s on 8 vCPUs (AMD EPYC).", "the choice of the next runs, with any further paths from the learned potential PET-MAD-S 1.6, 6 runs: 2 to 609 s each on 4 vCPUs (AMD EPYC, Intel Xeon).", "a r²SCAN single point in VASP, to screen a proposed structure, 29 runs (193 atoms): 1,822 to 5,835 s each on 16 vCPUs (AMD EPYC, Intel Xeon).", "a r²SCAN relaxation in VASP, with the guest's force constants, 2 runs (193 atoms): 6,743 to 9,873 s each on 32 vCPUs (AMD EPYC).", "a r²SCAN search for a saddle in VASP, with the guest's force constants and a descent to its ends, 3 runs (193 atoms): 11,176 to 23,539 s each on 32 vCPUs (AMD EPYC, Intel Xeon).", "PBEsol single points in VASP, with and without spin, 2 runs (193 atoms): 4,860 to 7,193 s each on 16 vCPUs (AMD EPYC)."]}